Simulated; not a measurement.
{"reaction": "RuHCl3 + AlH3 → RuH2Cl2 + AlH2Cl", "what": "Exchange of ligands in the gas: Cl on Ru changes places with H on the Al of AlH3.", "about": "One reaction of two uncharged molecules in the gas. The first is a precursor for atomic layer or chemical vapour deposition, a fragment of one or the product of its earlier exchanges, and the other a co-reactant, etchant, by-product or radical that it may meet. Such reactions run where doses overlap, and are only analogues of those on a surface. The reaction was listed by rule, so the same pair may react faster in another way, and its molecules may never have been made. Each is taken as a monomer, though some, such as BH3 and many of Al's, dimerise. Formulas show which atoms are joined, and no multiple bonds.", "method": {"program": "PySCF 2.15.1, in Gaussian basis sets with density fitting. Elements beyond Kr have scalar-relativistic core potentials, and lighter ones no relativity.", "search": "The learned potential OrbMol-v2 searched each molecule's shapes, conformers and spins. It sought the path from random guesses with the bonds half made, and by drawing the free molecules together, and followed each saddle down on both sides. Isomers of one complex are taken to interconvert freely.", "structures": "The lowest few forms of each molecule and the lowest path's saddles were relaxed in ωB97X-D3(BJ), in def2-TZVP with def2-SVP on C and H. So were that path's intermediates, and the reactants' complex and the deepest one where the potential binds them by over 34 kJ/mol, in one whole spin. That functional also gave the harmonic vibrations (by finite differences), the dipoles, the Mayer bond orders and the Hirshfeld charges, whose free atoms are spherical, spin-restricted Hartree–Fock ones.", "energies": "Single points on those structures in def2-TZVPD, with no counterpoise correction. ωB97M-V is the main method, and each molecule has the spin that is lowest in it. Open shells are unrestricted, and so is a singlet saddle, pair's complex or molecule with a partly filled d shell, where ωB97X-D3(BJ) finds that lower. Those states were tested for stability only in that functional, from which the others start. The d⁰ molecules of Cr, Ru and Os were tested too, unless a doubt says otherwise, but are taken as open shells only where all four functionals prefer that by 8 kJ/mol or more, since exact exchange favours it. Other singlet molecules are restricted and untested. r²SCAN has no exact exchange, and usually puts barriers too low. Spin–orbit coupling is left out, but for the levels of free O, OH and halogen atoms, which are from separate first-order PBE0 runs in our DFT code.", "CCSD(T)": "On restricted Hartree–Fock orbitals with a frozen core, in def2-TZVPP, plus MP2's change on going to def2-QZVPP. It isn't extrapolated to a complete basis. Transition metals' outer s and p shells, and the d shells of Ga to Br and In to I, are correlated in these valence bases with no counterpoise correction, which overbinds their saddles and complexes (by up to 26 kJ/mol, or 39%, in a few tests in MP2).", "thermal_terms": "Ideal gases at 1 bar, of rigid rotors with unscaled harmonic vibrations, each in one conformer. The entropy of modes under about 100 cm⁻¹ is damped by Grimme's formula. All the methods share these terms.", "rates": "Transition-state theory from the free reactants over each saddle, with Eckart's tunnelling. That is in series with their meeting, as hard spheres 5 Å across, and with the products' parting, by detailed balance with such a meeting (or for a single product, with its falling apart at kT/h). They're forward rates, in the limit of high pressure, with any complex in a steady state. An error of 10 kJ/mol changes one eightfold at 300 °C. The shared entropies' error can be tenfold too, and isn't in the spread."}, "known_errors": ["Against measurements on small molecules, ωB97M-V missed three of our five marks. Its reaction enthalpies are off by 7 kJ/mol on average (8%) in 27 cases with no transition metal, which passed, and by 20 (24%) in 14 with one, which missed. Its 16 rates of abstraction are off threefold on average, which passed. Its 12 other rates are off twentyfold, and their changes between like cases by 106%, which missed. The worst are its only two of transition metals: Ti(NMe2)4 with NH3 is ten million times too slow, for no known reason, and Fe(CO)4 with H2, which changes spin, 20,000 times too fast. Its 20 activation energies are off by 7 kJ/mol (42%), which missed. In that order CCSD(T), which lacks that Ti case, is off by 6%, 16%, elevenfold, eightfold and 21%. Four more cases have no calculated rate. Nearly all the rates are of silanes and germanes, and none is of Mo, W, Ru, Rh or Ir, nor of an exchange between centres, a silylation, an addition to an oxo or a transfer of O.", "In 47 random cases with a rate, most of them small, a separate search from other random starts gave one over ten times higher in 1 (2%), by 300,000 times, and over ten times lower in 2.", "DFT refines only the potential's lowest saddle for a stage, unless that fails. "], "molecules": {"RuHCl3": {"spin": "singlet", "other_spins_over_it_kJ_mol": {"triplet": {"ωB97M-V": 3.0, "PW6B95-D3(BJ)": 1.9, "PBE0-D3(BJ)": -4.0, "r²SCAN-D4": -6.3}}, "reacting_bonds": ["Ru–Cl 2.16 Å, order 1.07"], "charges_e": ["Ru +0.44"], "dipole_D": 0.09, "symmetry_number": 3}, "AlH3": {"spin": "singlet", "reacting_bonds": ["Al–H 1.59 Å, order 0.95"], "charges_e": ["Al +0.49"], "dipole_D": 0.0, "symmetry_number": 6}, "RuH2Cl2": {"spin": "triplet", "other_spins_over_it_kJ_mol": {"singlet, as one determinant that mixes spins (⟨S²⟩ is 1.00 in ωB97M-V), so the pure spin's gap can be twice this": {"ωB97M-V": 35.6, "PW6B95-D3(BJ)": 31.1, "PBE0-D3(BJ)": 32.4, "r²SCAN-D4": 34.7}}, "reacting_bonds": ["Ru–H 1.54 Å, order 0.95"], "charges_e": ["Ru +0.44"], "dipole_D": 0.47, "symmetry_number": 2}, "AlH2Cl": {"spin": "singlet", "reacting_bonds": ["Al–Cl 2.10 Å, order 1.18"], "charges_e": ["Al +0.52"], "dipole_D": 1.3, "symmetry_number": 2}}, "reaction_enthalpy_at_298_K_kJ_mol": {"ωB97M-V": -163.3, "PW6B95-D3(BJ)": -152.9, "PBE0-D3(BJ)": -161.3, "r²SCAN-D4": -159.3, "CCSD(T)": -161.8, "range": "10.4 kJ/mol, 7% of their mean size", "signs": "agree"}, "of_which_zero_point_kJ_mol": 3.1, "reaction_entropy_at_298_K_J_mol_K": 27.0, "ωB97M-V_reaction_free_energy_at_1_bar_kJ_mol": {"100 °C": -173.6, "200 °C": -176.6, "300 °C": -179.7, "400 °C": -182.9}, "paths": [{"whole_spin": "singlet", "tries": 64, "path": "The lowest found. A lower one may exist.", "stages": [{"no_barrier": "On the potential the free reactants can fall together into the products' complex with no barrier. ωB97X-D3(BJ) single points at 20 places on that approach, from +1 to -180 kJ/mol over those molecules in their lowest spins, show none over 4 kJ/mol, though one between two of them wouldn't show, and that functional and basis tend to bind more than ωB97M-V does."}], "lowest_complexes_found": [{"what": "the products' complex", "enthalpy_over_the_free_reactants_at_298_K_kJ_mol": {"ωB97M-V": -302.3, "PW6B95-D3(BJ)": -294.1, "PBE0-D3(BJ)": -297.0, "r²SCAN-D4": -296.8, "range": "8.2 kJ/mol, 3% of their mean size", "signs": "agree"}, "entropy_at_298_K_J_mol_K": -142.2, "parting": ["Ru–Cl 3.71 Å, order 0.03", "Al–H 2.68 Å, order 0.00"], "forming": ["Ru–H 1.54 Å, order 0.96", "Al–Cl 2.10 Å, order 1.17"], "other_bonds_between_the_two": ["Ru–Al 2.63 Å, order 0.41", "Ru–H 1.59 Å, order 0.70", "Cl–Al 2.18 Å, order 0.79"], "charge_on_the_first_reactants_atoms_e": -0.17}]}, {"whole_spin": "triplet", "tries": 64, "path": "The lowest found. A lower one may exist.", "stages": [{"no_barrier": "On the potential the free reactants can fall together into the products' complex with no barrier. ωB97X-D3(BJ) single points at 20 places on that approach, from +10 to -202 kJ/mol over those molecules in their lowest spins, show none over 4 kJ/mol, though one between two of them wouldn't show, and that functional and basis tend to bind more than ωB97M-V does."}]}], "rates": {"whole_spin": "singlet", "no_saddle": "The methods enter only by the reaction's free energy, so their agreement says nothing of the rate's error.", "°C": [100, 200, 300, 400], "log10_rate_constant_cm3_per_molecule_and_s": {"hard spheres": [-9.4, -9.3, -9.3, -9.2]}, "ωB97M-V_log10_chance_per_collision": [0.0, 0.0, 0.0, 0.0], "ωB97M-V_limited_at_300_°C_by": "the reactants' meeting, so this is only a ceiling, and the need to line up can make the real rate far lower"}, "doubts": ["Some of these results are doubtful; see the notes after them."], "notes_on_the_results": {"doubts": ["RuHCl3 is lower as a triplet in PBE0-D3(BJ) (4 kJ/mol) and r²SCAN-D4 (6 kJ/mol), but every method's values are for the singlet.", "The rate is the singlet path's, which the products in their lowest spins can reach only by a change of spin. That crossing wasn't calculated, and can make it far slower, unless they can first form in that spin at little cost.", "At 100 °C and 1 bar a complex's free energy in ωB97M-V is 76 kJ/mol under both the free reactants' and the products'. So once collisions have cooled it the pair can be held there, and the products may come far more slowly than this rate, which counts only free reactants."]}, "run_times": ["search over shapes, conformers and spins, with the learned potential OrbMol-v2, 4 runs (4 to 5 atoms): 13 to 26 s each on 4 vCPUs (AMD EPYC, Intel Xeon).", "ωB97X-D3(BJ) relaxations and vibrations, and single points in four functionals, in PySCF, 2 runs (5 atoms): 1,188 to 2,444 s each on 16 vCPUs (AMD EPYC).", "ωB97X-D3(BJ) relaxations and vibrations, and single points in four functionals, in PySCF, 2 runs (4 atoms): 15 to 25 s each on 4 vCPUs (AMD EPYC).", "search for a reaction's path, with the learned potential OrbMol-v2, 2 runs (9 atoms): 146 to 147 s each on 16 vCPUs (AMD EPYC, Intel Xeon).", "ωB97X-D3(BJ) single points along a path, in PySCF, 2 runs (9 atoms): 604 to 1,169 s each on 8 vCPUs (AMD EPYC).", "ωB97X-D3(BJ) relaxation of a complex, its vibrations, and single points in four functionals, in PySCF, 2 runs (9 atoms): 639 to 1,110 s each on 8 vCPUs (AMD EPYC).", "CCSD(T) in a triple-zeta basis, and MP2 in that and a quadruple-zeta one, in PySCF, 2 runs (5 atoms): 322 to 547 s each on 8 vCPUs (AMD EPYC).", "CCSD(T) in a triple-zeta basis, and MP2 in that and a quadruple-zeta one, in PySCF, 2 runs (4 atoms): 7 to 17 s each on 4 vCPUs (AMD EPYC)."]}